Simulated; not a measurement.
{"title": "Diffusion of Li through ordered TiAlN₂, as an interstitial", "series": ["Guests in ordered TiAlN₂, between the sites", "Li in conducting nitrides, between the sites"], "method": "Plane-wave PAW DFT in our DFT code, in a neutral periodic cell of the ideal crystal, of fixed size, at 0 K, with no zero-point energy or spin–orbit coupling. The learned potential PET-OMat-S 1.0 proposed starting structures, and gives none of the values. r²SCAN relaxed them with quicker settings: a 2×2×2 k-mesh, a smearing of 0.2 eV, coarser grids, larger cores for a host's late metals, and plane waves that fade out around 390 eV. r²SCAN's energies are single points at those structures, on a 6×6×6 mesh (interpolated from a coarser one) with that cutoff at 510 eV and a search for lower electronic and magnetic states, and are extrapolated from a smearing of 0.1 eV to none. PBEsol, RPBE and optB86b-vdW gave single points on the coarse mesh, with spin only where r²SCAN has moments and with those structures stretched to each one's own lattice, and take r²SCAN's correction for the mesh.", "search": "The potential found 5 forms and tried 32 paths between them. r²SCAN then made 7 relaxations, screened the saddles that could matter by single points, and made 6 climbing-image elastic bands, from bent starts. No saddle's vibrations were calculated. The search lets the guest push out a host atom that stays near, but adds no other defect to the ideal crystal. This is diffusion through the perfect lattice, while in a real film grain boundaries are often much faster.", "definitions": "The migration barrier is the highest saddle of the lowest path found on which the guest can travel without end, over the defect's lowest form. The highest saddle over the guest's own element is the solution energy plus the barrier. The guest comes from body-centred cubic Li. A relaxation volume is by how much the defect would swell the crystal at a fixed shape (which the bulk modulus also assumes), and directions are on the conventional cell's three axes.", "known_errors": "Interstitials' barriers in compounds haven't been checked against measurements. In tests, a final mesh 1.6 times as dense moved 9 barriers by 0.01 eV on average (0.4% of their size, and 0.03 eV at most), and 21 vacancies' formation energies by 0.03 eV on average (1.4% of their size, and 0.13 eV at most). Cells of twice the size moved 14 barriers by 0.09 eV on average (3.0% of their size, and 0.39 eV at most), and 12 vacancies' formation energies by 0.07 eV on average (2.3% of their size, and 0.29 eV at most). VASP in our DFT code's place moved 7 barriers by 0.01 eV on average (0.3% of their size, and 0.02 eV at most), and 4 vacancies' formation energies by 0.01 eV on average (0.3% of their size, and 0.02 eV at most). The search can miss a lower path or form. Of 53 routes that a test searched again, twice as hard and with other potentials, 4 ended with a saddle or a resting form over 0.1 eV lower, and 2 with one that much higher, by up to 23% of the barrier. ", "host": {"name": "ordered TiAlN₂", "structure": "rock salt with its two metals in the γ-LiFeO₂ order, as a model of the random alloy", "space_group": "I4_1/amd (141)", "r²SCAN lattice constants, Å": [4.155, 4.155, 8.316], "r²SCAN bulk modulus, GPa": 278, "supercell": "128 sites, at least 11.75 Å from their images", "formation energy, eV per atom": {"r²SCAN": -1.56, "PBEsol": -1.51, "RPBE": -1.14, "optB86b-vdW": -1.54}, "r²SCAN mean Bader charges, e": {"Ti": 1.85, "Al": 2.54, "N": -2.19}}, "values": {"migration barrier, eV": {"r²SCAN": 0.9, "PBEsol": 0.93, "RPBE": 0.77, "optB86b-vdW": 0.86}, "solution energy, eV": {"r²SCAN": 4.49, "PBEsol": 4.3, "RPBE": 4.29, "optB86b-vdW": 4.27}, "highest saddle over the guest's own element, eV": {"r²SCAN": 5.39, "PBEsol": 5.22, "RPBE": 5.06, "optB86b-vdW": 5.13}, "directions": "That barrier is for travel along [0 0 1] or any equivalent.", "migration barrier in all three dimensions, eV": {"r²SCAN": 1.36, "PBEsol": 1.38, "RPBE": 1.16, "optB86b-vdW": 1.33}, "agreement": "r²SCAN, PBEsol, RPBE and optB86b-vdW put the migration barrier from 0.77 to 0.93 eV, a spread of 18% of r²SCAN's value."}, "rates": {"about": "Each is log₁₀ of a rate in s⁻¹, as ν exp(−E/kT) with that functional's energy. ν is 12 THz, the frequency in a sine-shaped well of the limiting hop's r²SCAN height, length and mass. That leaves out the entropy and the number of equivalent hops, which can add two or more decades, and an error of 0.1 eV is 0.75 decades at 400 °C.", "one interstitial's passages over the highest saddle": {"100 °C": {"r²SCAN": 0.9, "PBEsol": 0.6, "RPBE": 2.6, "optB86b-vdW": 1.5}, "400 °C": {"r²SCAN": 6.3, "PBEsol": 6.1, "RPBE": 7.3, "optB86b-vdW": 6.7}, "800 °C": {"r²SCAN": 8.9, "PBEsol": 8.7, "RPBE": 9.5, "optB86b-vdW": 9.0}}}, "the lowest form, in r²SCAN": {"form": "The guest lies off the sites, 1.76 Å from the nearest.", "guest's nearest atoms' distances, Å": {"N": [1.78, 1.78, 1.83, 1.83], "Ti": [2.04, 2.04], "Al": [2.06, 2.06]}, "guest's Bader charge, e": 0.78, "guest's Bader volume, Å³": 1.9, "guest's moment, μB": 0.0, "relaxation volume, Å³": 8.8, "atoms around the guest (x y z from it, Å)": "N 1.09 -1.06 -0.93; N -1.09 -1.06 0.93; N 1.02 1.01 1.13; N -1.02 1.01 -1.13; Ti 1.18 1.13 -1.21; Ti -1.18 1.13 1.21; Al -1.22 -1.21 -1.13; Al 1.22 -1.21 1.13; N 1.05 -1.08 3.03; N -1.05 -1.08 -3.03; Al 1.04 3.06 1.04; Al -1.05 3.06 -1.04; N 1.05 3.11 -0.95; N -1.05 3.11 0.95; Al 1.05 1.01 3.11; Al -1.05 1.01 -3.11; Ti -1.05 -1.07 3.11; Ti 1.05 -1.07 -3.11; Ti 3.14 1.02 1.05; Ti -3.14 1.02 -1.05; N 3.16 -1.08 0.95; N -3.16 -1.08 -0.95"}, "the highest saddle, in r²SCAN": {"on a hop in which": "the guest moves 2.08 Å", "guest's nearest atoms' distances, Å": {"N": [1.72, 1.72, 2.11, 2.12], "Al": [1.86], "Ti": [2.05]}, "guest's Bader charge, e": 0.79, "guest's Bader volume, Å³": 2.1, "guest's moment, μB": 0.0, "relaxation volume, Å³": 11.0, "atoms around the guest (x y z from it, Å)": "N 0.79 1.53 -0.10; N -1.53 -0.79 0.10; Al 1.31 -1.31 0.00; Ti -1.45 1.45 0.00; N 0.80 -0.79 -1.79; N 0.79 -0.80 1.79; Ti 0.79 1.32 2.04; Ti -1.32 -0.79 -2.04; Al 0.79 1.34 -2.04; Al -1.34 -0.79 2.04; N -1.30 1.30 2.16; N -1.31 1.30 -2.16; N 3.04 -0.82 0.11; N 0.82 -3.04 -0.11; Ti 2.86 1.33 0.00; Ti -1.34 -2.86 0.00"}, "path": {"about": "Energies here are r²SCAN's with the quicker settings, over form A, which is the lowest with the final ones. These hops can be repeated without end, and each round advances the guest by 2.08 Å along [0 0 1] on average.", "forms": {"A": {"energy, eV": 0.0, "form": "The guest lies off the sites, 1.76 Å from the nearest."}}, "hops": [{"from": "A", "to": "A", "in which": "the guest moves 2.08 Å", "top, eV": 0.9}]}, "run_times": ["r²SCAN relaxation of the perfect supercell, in our DFT code (128 atoms): 61 s on 16 vCPUs (AMD EPYC).", "r²SCAN single points at the full cutoff, on the fine mesh with a search for lower electronic states, and on the coarse mesh, in our DFT code, 4 runs (128 to 129 atoms): 960 to 5,599 s each on 16 vCPUs (AMD EPYC, Intel Xeon).", "single points in PBEsol, RPBE, optB86b-vdW, in our DFT code, 2 runs (128 to 129 atoms): 77 to 487 s each on 8 vCPUs (AMD EPYC, Intel Xeon).", "relaxations of a reference crystal or molecule in each functional, in our DFT code, 10 runs (1 to 8 atoms): 4 to 107 s each on 8 vCPUs (AMD EPYC, Intel Xeon).", "a search for forms and paths with the learned potential PET-OMat-S 1.0, which only proposes structures (129 atoms): 287 s on 8 vCPUs (AMD EPYC).", "a stretch of the search for the lowest path, which is many r²SCAN relaxations and elastic bands, in our DFT code (129 atoms): 2,523 s on 16 vCPUs (Intel Xeon)."]}